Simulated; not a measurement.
{"series": "Defects on a site of Si in 4H-SiC, at the charge +1", "what_changes": "the guest", "about": "These values are gathered from the members' own records, and the series may have further members that aren't given here. A pair of members is compared in the methods that have both. The methods disagree on it if two put it in opposite orders, each by more than any stated margin, and it's otherwise too close to tell if one is within that margin. Signs are counted likewise. A percentage is null where the mean size is within the margin. Agreement between methods doesn't show that they're right.", "quantities": [{"quantity": "the relaxation volume with the Fermi level tied to the conduction band's edge, in Å³", "methods_and_checks": ["Plane-wave PAW DFT, from supercells' stresses, with each method on its own lattice. Against measurements, and as a share of their mean size, HSE06 missed the volumes of 12 dopants in Si, Ge, GaAs and diamond by 20% on average, the pressure shifts of 16 levels in Si, Ge, GaAs and InP by 19%, and the traceless dipoles of 6 defects in Si and diamond by 26%, with every clear sign right. Most of those levels' shifts are largely the band's own. No other host was checked, and so no oxide or nitride."], "members": [{"member": "Ag on a site of Si", "HSE06": 8.5, "DD-r²SCAN": 8.7, "r²SCAN": 8.6}, {"member": "As on a site of Si", "HSE06": 2.2, "DD-r²SCAN": 2.3, "r²SCAN": 2.5}, {"member": "Au on a site of Si", "HSE06": 8.4, "DD-r²SCAN": 8.7, "r²SCAN": 8.7}, {"member": "Cr on a site of Si", "HSE06": 1.4, "DD-r²SCAN": 1.7, "r²SCAN": 1.8}, {"member": "Fe on a site of Si", "HSE06": 2.5, "DD-r²SCAN": 2.7, "r²SCAN": 2.0}, {"member": "Ir on a site of Si", "HSE06": 5.8, "DD-r²SCAN": 6.0, "r²SCAN": 6.1}, {"member": "Mn on a site of Si", "HSE06": 1.7, "DD-r²SCAN": 1.9, "r²SCAN": 1.5}, {"member": "Mo on a site of Si", "HSE06": 6.1, "DD-r²SCAN": 6.4, "r²SCAN": 6.5}, {"member": "Nb on a site of Si", "HSE06": 7.3, "DD-r²SCAN": 7.6, "r²SCAN": 7.6}, {"member": "Os on a site of Si", "HSE06": 5.9, "DD-r²SCAN": 6.1, "r²SCAN": 6.2}, {"member": "P on a site of Si", "HSE06": -2.3, "DD-r²SCAN": -2.1, "r²SCAN": -2.1}, {"member": "Pd on a site of Si", "HSE06": 5.8, "DD-r²SCAN": 6.0, "r²SCAN": 6.1}, {"member": "Pt on a site of Si", "HSE06": 6.4, "DD-r²SCAN": 6.6, "r²SCAN": 6.7}, {"member": "Re on a site of Si", "HSE06": 6.3, "DD-r²SCAN": 6.5, "r²SCAN": 6.6}, {"member": "Rh on a site of Si", "HSE06": 4.5, "DD-r²SCAN": 4.7, "r²SCAN": 4.8}, {"member": "Ru on a site of Si", "HSE06": 4.7, "DD-r²SCAN": 4.9, "r²SCAN": 5.0}, {"member": "S on a site of Si", "note": "The search met a lower arrangement of the same atoms, as another defect or with the host rebuilt, so this one is only metastable.", "HSE06": 1.9, "DD-r²SCAN": 2.3, "r²SCAN": 2.3}, {"member": "Ta on a site of Si", "HSE06": 7.6, "DD-r²SCAN": 7.7, "r²SCAN": 7.7}, {"member": "Tc on a site of Si", "HSE06": 5.5, "DD-r²SCAN": 5.8, "r²SCAN": 5.8}, {"member": "W on a site of Si", "HSE06": 6.7, "DD-r²SCAN": 6.9, "r²SCAN": 6.9}, {"member": "Y on a site of Si", "HSE06": 13.8, "DD-r²SCAN": 14.1, "r²SCAN": 14.2}, {"member": "vanadium on a site of Si", "HSE06": 2.2, "DD-r²SCAN": 2.5, "r²SCAN": 2.6}], "agreement": {"margin": 0.7, "all methods": {"on_each_member's_sign": {"agree": 22, "disagree": 0}, "on_each_pair's_order": {"agree": 189, "disagree": 0, "too_close_to_tell": 42}}, "DD-r²SCAN against HSE06": {"on_each_member's_sign": {"agree": 22, "disagree": 0}, "on_each_pair's_order": {"agree": 192, "disagree": 0, "too_close_to_tell": 39}, "mean_difference": 0.232, "mean_absolute_difference_as_percent_of_the_mean_size": 4.3, "mean_absolute_difference_in_changes_between_members_as_percent_of_their_mean_size": 2.0}, "r²SCAN against HSE06": {"on_each_member's_sign": {"agree": 22, "disagree": 0}, "on_each_pair's_order": {"agree": 190, "disagree": 0, "too_close_to_tell": 41}, "mean_difference": 0.236, "mean_absolute_difference_as_percent_of_the_mean_size": 5.6, "mean_absolute_difference_in_changes_between_members_as_percent_of_their_mean_size": 5.2}}}]}